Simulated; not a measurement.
{"material": "amorphous Si₈₀Mg₂₀ oxide", "family": "silicate, aluminate and oxynitride glasses", "design": {"Al": 0, "Mg": 20, "Sr": 0, "La": 0, "Y": 0, "Sc": 0, "Ta": 0, "Ti": 0, "nitrogen": 0}, "nominal_atomic_percent": {"Si": 28.57, "Mg": 7.14, "O": 64.29}, "method": "One small cell of this glass, which a learned potential quenched from the melt. r²SCAN in the DFT code relaxed the atoms without spin, in a cell whose volume the potential had set, and HSE06 was run on the result. A gap lies between a cell's highest filled and lowest empty levels at Γ, so tail and defect states count. The formation energy is from the elements' crystals and O₂ and N₂ molecules, with no correction. The quench is many orders of magnitude faster than any real melt's, and the glass has no hydrogen or pores, so a deposited film may be denser or lighter. This composition may crystallise or unmix when it is really melted.", "check_against_measurements": "None of these values has been checked against measurements.", "atoms_in_the_cell": {"Mg": 5, "O": 51, "Si": 23}, "shows_crystalline_order": false, "formation_energy_ev_per_atom": -2.913, "r2scan_gap_ev": 4.615, "hse06_gap_ev": 5.737, "relaxation": {"converged": true, "steps": 7, "energy_change_ev": -0.075, "largest_force_left_ev_per_angstrom": 0.055}, "structure_from_the_learned_potential": {"cubic_cell_side_angstrom": 10.476, "positions_angstrom": {"Mg": [[6.655, 1.145, 3.901], [0.901, 4.423, 6.903], [2.189, 3.24, 9.165], [7.487, 9.955, 6.185], [9.469, 6.48, 6.097]], "O": [[8.573, 5.992, 0.292], [9.568, 8.622, 0.508], [1.79, 9.01, 5.677], [0.616, 2.641, 8.15], [0.847, 4.731, 3.656], [3.46, 2.823, 7.82], [8.861, 4.507, 2.932], [7.334, 2.374, 2.328], [4.049, 1.182, 1.593], [9.767, 1.461, 2.503], [2.815, 2.989, 3.025], [2.113, 7.775, 8.002], [5.51, 5.427, 5.334], [5.117, 6.443, 0.854], [2.092, 2.622, 0.451], [7.383, 8.061, 3.324], [8.214, 0.511, 0.716], [6.835, 3.818, 6.995], [5.535, 0.061, 10.184], [3.901, 8.921, 0.959], [8.619, 4.394, 8.731], [2.8, 1.01, 5.94], [1.876, 5.09, 8.508], [5.177, 8.118, 9.288], [8.582, 8.297, 5.73], [7.64, 9.109, 9.467], [8.917, 3.191, 0.503], [0.064, 6.424, 1.783], [2.888, 6.858, 10.235], [4.321, 3.831, 1.067], [6.967, 3.33, 4.515], [0.718, 0.666, 4.455], [6.27, 4.858, 2.507], [6.596, 4.381, 10.445], [8.738, 2.022, 7.432], [0.362, 0.306, 6.968], [4.757, 2.802, 5.528], [6.094, 9.912, 4.785], [5.779, 9.914, 2.36], [6.196, 10.023, 7.574], [9.703, 9.312, 3.412], [8.428, 0.713, 4.688], [2.259, 3.607, 5.53], [3.488, 7.017, 5.908], [0.305, 6.811, 9.625], [4.903, 7.629, 3.814], [9.507, 6.69, 4.087], [9.806, 0.32, 9.24], [0.904, 6.439, 6.17], [3.372, 5.429, 3.825], [9.398, 4.505, 6.348]], "Si": [[8.427, 3.638, 7.322], [6.095, 9.476, 9.041], [9.743, 0.443, 3.794], [7.401, 3.876, 3.054], [4.773, 10.296, 1.113], [10.095, 5.556, 3.055], [3.329, 2.504, 6.3], [8.192, 4.492, 10.258], [1.805, 6.583, 9.075], [4.281, 7.596, 0.067], [5.966, 8.837, 3.609], [3.272, 2.634, 1.486], [10.151, 1.355, 8.003], [1.453, 0.117, 5.785], [8.644, 1.879, 1.419], [8.785, 8.185, 4.118], [5.945, 3.902, 5.673], [4.338, 6.393, 4.706], [2.04, 7.564, 6.396], [8.856, 9.867, 10.192], [5.509, 4.9, 1.056], [9.842, 7.015, 0.426], [2.333, 4.19, 3.962]]}}, "structure_relaxed_by_dft": {"cubic_cell_side_angstrom": 10.476, "positions_angstrom": {"Mg": [[6.647, 1.061, 3.83], [0.893, 4.44, 6.92], [2.179, 3.243, 9.165], [7.443, 9.925, 6.176], [9.466, 6.508, 6.107]], "O": [[8.588, 6.003, 0.25], [9.565, 8.633, 0.507], [1.756, 9.02, 5.689], [0.598, 2.662, 8.152], [0.852, 4.739, 3.64], [3.463, 2.851, 7.822], [8.861, 4.512, 2.937], [7.354, 2.37, 2.337], [4.077, 1.176, 1.635], [9.801, 1.465, 2.496], [2.788, 2.964, 3.024], [2.162, 7.784, 8.0], [5.481, 5.425, 5.362], [5.135, 6.444, 0.868], [2.119, 2.581, 0.444], [7.412, 8.063, 3.303], [8.226, 0.52, 0.734], [6.816, 3.814, 6.996], [5.514, 0.07, 10.184], [3.914, 8.909, 0.988], [8.605, 4.363, 8.739], [2.783, 1.014, 5.964], [1.863, 5.103, 8.51], [5.169, 8.125, 9.307], [8.582, 8.3, 5.714], [7.625, 9.119, 9.482], [8.948, 3.209, 0.521], [0.058, 6.42, 1.756], [2.902, 6.834, 10.247], [4.328, 3.825, 1.099], [6.96, 3.343, 4.527], [0.715, 0.692, 4.465], [6.282, 4.856, 2.524], [6.605, 4.368, 10.475], [8.73, 2.022, 7.4], [0.34, 0.316, 6.966], [4.744, 2.791, 5.52], [6.072, 9.872, 4.769], [5.817, 9.902, 2.342], [6.177, 10.022, 7.582], [9.733, 9.312, 3.411], [8.406, 0.682, 4.644], [2.257, 3.617, 5.533], [3.472, 7.038, 5.873], [0.325, 6.858, 9.61], [4.927, 7.587, 3.776], [9.528, 6.698, 4.087], [9.769, 0.341, 9.23], [0.901, 6.458, 6.189], [3.379, 5.404, 3.814], [9.377, 4.532, 6.372]], "Si": [[8.408, 3.632, 7.316], [6.077, 9.485, 9.046], [9.755, 0.444, 3.784], [7.403, 3.866, 3.07], [4.776, 10.291, 1.116], [10.097, 5.569, 3.05], [3.322, 2.505, 6.319], [8.197, 4.493, 10.261], [1.834, 6.597, 9.065], [4.282, 7.591, 0.082], [5.983, 8.804, 3.583], [3.274, 2.617, 1.491], [10.143, 1.373, 7.996], [1.439, 0.129, 5.796], [8.675, 1.892, 1.425], [8.806, 8.192, 4.107], [5.917, 3.898, 5.675], [4.327, 6.386, 4.691], [2.04, 7.584, 6.402], [8.842, 9.878, 10.192], [5.513, 4.896, 1.079], [9.85, 7.03, 0.403], [2.333, 4.173, 3.965]]}}, "run_times": ["a learned potential's quench at 7 K/ps in LAMMPS, 4 melts to a run, 4 runs (398 to 400 atoms): 3,841 to 3,998 s each on 4 vCPUs (AMD EPYC).", "a learned potential's quench of 6 small cells in LAMMPS (81 atoms): 230 s on 4 vCPUs (AMD EPYC).", "r²SCAN relaxation, 6 runs (79 to 81 atoms): 20 to 67 s each on 16 vCPUs (AMD EPYC, Intel Xeon).", "r²SCAN single point, 6 runs (79 to 81 atoms): 5 to 24 s each on 16 vCPUs (AMD EPYC, Intel Xeon).", "HSE06 single point, 6 runs (79 to 81 atoms): 13 to 41 s each on 16 vCPUs (AMD EPYC, Intel Xeon)."]}